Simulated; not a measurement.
{"series": "Single impacts of He at 25 eV on a rearranged form of amorphous Si₃N₄ with NH₂ and NH, along the normal", "what_changes": "the aim", "about": "These values are gathered from the members' own records, and the series may have further members that aren't given here. A pair of members is compared in the methods that have both. The methods disagree on it if two put it in opposite orders, each by more than any stated margin, and it's otherwise too close to tell if one is within that margin. Signs are counted likewise. A percentage is null where the mean size is within the margin. Agreement between methods doesn't show that they're right.", "quantities": [{"quantity": "the share of its energy that the projectile takes away, in %", "methods_and_checks": ["Each value is from one trajectory of a neutral atom into a slab at rest, by Born–Oppenheimer dynamics in VASP in the functional that is named. It hasn't been checked against measurements. The periodic cells are small, which can change what leaves and the damage. Such cells were tested against much larger ones with Ar, on a learned potential. Where either cell lost an atom off its top, both lost as many in about 70%. The counts of broken bonds differed by 28% of their mean. Bonds are judged by distance."], "members": [{"member": "a point 0.1 Å from the highest Si atom", "note": "In r²SCAN: The He is reflected, and keeps 15.22 eV (60.9% of its energy). Nothing else leaves within 257 fs. No bond is left broken or new. Its own record lists a doubt.", "r²SCAN": 60.9}, {"member": "point 1 of an evenly scattered sequence", "note": "In r²SCAN: The He is reflected, and keeps 13.65 eV (54.6% of its energy). Nothing else leaves within 116 fs. No bond is left broken or new. Its own record lists a doubt.", "r²SCAN": 54.6}]}, {"quantity": "the projectile's greatest depth beneath the host's highest atom, in Å", "methods_and_checks": ["Each value is from one trajectory of a neutral atom into a slab at rest, by Born–Oppenheimer dynamics in VASP in the functional that is named. It hasn't been checked against measurements."], "members": [{"member": "a point 0.1 Å from the highest Si atom", "note": "Its own record lists a doubt.", "r²SCAN": 0.16}, {"member": "point 1 of an evenly scattered sequence", "note": "Its own record lists a doubt.", "r²SCAN": 4.57}]}, {"quantity": "the greatest kinetic energy of any of the slab's atoms, in eV", "methods_and_checks": ["Each value is from one trajectory of a neutral atom into a slab at rest, by Born–Oppenheimer dynamics in VASP in the functional that is named. It hasn't been checked against measurements."], "members": [{"member": "a point 0.1 Å from the highest Si atom", "note": "Its own record lists a doubt.", "r²SCAN": 4.78}, {"member": "point 1 of an evenly scattered sequence", "note": "Its own record lists a doubt.", "r²SCAN": 2.88}]}, {"quantity": "the potential energy at the step with the greatest force on the projectile, in eV", "methods_and_checks": ["Single points in VASP on structures from one r²SCAN trajectory for each member, counted from the slab at rest and the projectile far away. All the methods share those structures, and what an impact leaves is partly chance, so their agreement doesn't make a jump between members a trend. No such energy has been checked against a measurement."], "members": [{"member": "a point 0.1 Å from the highest Si atom", "note": "Its own record lists a doubt.", "r²SCAN": 10.7, "r²SCAN+rVV10": 10.68, "PBEsol": 10.2, "RPBE": 10.68}, {"member": "point 1 of an evenly scattered sequence", "note": "Its own record lists a doubt.", "r²SCAN": 13.87, "r²SCAN+rVV10": 13.83, "PBEsol": 13.83, "RPBE": 14.48}], "agreement": {"margin": 0.2, "all methods": {"on_each_member's_sign": {"agree": 2, "disagree": 0}, "on_each_pair's_order": {"agree": 1, "disagree": 0}}, "r²SCAN+rVV10 against r²SCAN": {"on_each_member's_sign": {"agree": 2, "disagree": 0}, "on_each_pair's_order": {"agree": 1, "disagree": 0}, "mean_difference": -0.03, "mean_absolute_difference_as_percent_of_the_mean_size": 0.2, "mean_absolute_difference_in_changes_between_members_as_percent_of_their_mean_size": 0.6}, "PBEsol against r²SCAN": {"on_each_member's_sign": {"agree": 2, "disagree": 0}, "on_each_pair's_order": {"agree": 1, "disagree": 0}, "mean_difference": -0.27, "mean_absolute_difference_as_percent_of_the_mean_size": 2.2, "mean_absolute_difference_in_changes_between_members_as_percent_of_their_mean_size": 14.5}, "RPBE against r²SCAN": {"on_each_member's_sign": {"agree": 2, "disagree": 0}, "on_each_pair's_order": {"agree": 1, "disagree": 0}, "mean_difference": 0.295, "mean_absolute_difference_as_percent_of_the_mean_size": 2.6, "mean_absolute_difference_in_changes_between_members_as_percent_of_their_mean_size": 19.9}}}]}